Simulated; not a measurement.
{"series": "Diffusion of Al along grain boundaries of Cu (fcc)", "what_changes": "the boundary", "about": "These values are gathered from the members' own records, and the series may have further members that aren't given here. A pair of members is compared in the methods that have both. The methods disagree on it if two put it in opposite orders, each by more than any stated margin, and it's otherwise too close to tell if one is within that margin. Signs are counted likewise. A percentage is null where the mean size is within the margin. Agreement between methods doesn't show that they're right.", "quantities": [{"quantity": "activation energy in the easiest direction, in eV", "methods_and_checks": ["r²SCAN forms and saddles in the DFT code, from a learned potential's search, with the other methods as single points on those structures, scaled to their own lattices. They're at 0 K, with one defect in a small periodic cell. Each activation energy counts from the lowest state in its own cell, so a boundary that binds the mover can have a higher one than the crystal and still carry more. H, B, C, N and O were made to travel only as interstitials. This sort missed its lab check, of activation energies in metals. Differences between guests in one metal were off by 0.41 eV, or 148% of their measured size. Differences between metals' self-diffusion were off by 0.50 eV, or 54% of their measured size. Most guests' measurements are of the triple product, which includes segregation, and were compared with the route's top over the guest in the perfect crystal. The median of three of our higher-energy boundaries stood for a polycrystal. Each was taken in its easiest direction, though a real polycrystal needs the harder ones too."], "members": [{"member": "Σ3 (111)[1-10] symmetric tilt boundary", "r²SCAN": 1.9, "PBEsol": 1.99, "RPBE": 1.64}, {"member": "Σ11 (113)[1-10] symmetric tilt boundary", "r²SCAN": 1.33, "PBEsol": 1.41, "RPBE": 1.12}, {"member": "Σ7 (111) twist boundary", "note": "For Al in place of Cu, with one Cu vacancy, at the boundary: at its highest point along [3-2-1] the two sides have sheared by 0.6 Å, which one defect couldn't do to a wide boundary, so that barrier may depend on the cell's width.", "r²SCAN": 1.45, "PBEsol": 1.52, "RPBE": 1.24}, {"member": "Σ3 (112)[1-10] symmetric tilt boundary", "r²SCAN": 1.3, "PBEsol": 1.36, "RPBE": 1.08}, {"member": "Σ9 (114)[1-10] symmetric tilt boundary", "r²SCAN": 1.53, "PBEsol": 1.61, "RPBE": 1.26}, {"member": "Σ9 (111)/(-1-15)[1-10] asymmetric tilt boundary", "note": "For Al in place of Cu, with one Cu vacancy, at the boundary: in this narrow cell it can travel through its periodic image, by a closed row of displaced atoms or by leaving a part of itself behind, which is no lone defect's route. Such forms, and the hops whose proposed paths do so, were set aside. For Al in place of Cu, with one Cu vacancy, at the boundary: the host can rebuild around it into a structure that is 1.73 eV lower in r²SCAN, at the relaxations' settings. That was set aside, so its forms here are only metastable, and a route through rebuilt ones might have a lower top. For Al as an interstitial, or on a site beside an interstitial Cu atom, at the boundary: in this narrow cell it can travel through its periodic image, by a closed row of displaced atoms or by leaving a part of itself behind, which is no lone defect's route. Such forms, and the hops whose proposed paths do so, were set aside. For Al as an interstitial, or on a site beside an interstitial Cu atom, at the boundary: the host can rebuild around it into a structure that is 1.34 eV lower in r²SCAN, at the relaxations' settings. That was set aside, so its forms here are only metastable, and a route through rebuilt ones might have a lower top. ", "r²SCAN": 1.34, "PBEsol": 1.4, "RPBE": 1.13}, {"member": "Σ27 (115)[1-10] symmetric tilt boundary", "r²SCAN": 1.47, "PBEsol": 1.55, "RPBE": 1.24}, {"member": "Σ11 (332)[1-10] symmetric tilt boundary", "r²SCAN": 1.22, "PBEsol": 1.27, "RPBE": 1.03}, {"member": "Σ5 (001) twist boundary", "note": "For Al in place of Cu, with one Cu vacancy, at the boundary: its highest hop along [-130] moves 4 atoms at once, by 6.4 Å in all, in a cell only 8.0 Å wide, so its barrier may depend on that width.", "r²SCAN": 0.89, "PBEsol": 0.92, "RPBE": 0.76}, {"member": "Σ13 (320)[001] symmetric tilt boundary", "r²SCAN": 0.97, "PBEsol": 0.99, "RPBE": 0.74}, {"member": "Σ9 (221)[1-10] symmetric tilt boundary", "r²SCAN": 1.03, "PBEsol": 1.04, "RPBE": 0.84}, {"member": "Σ19 (331)[1-10] symmetric tilt boundary", "r²SCAN": 1.25, "PBEsol": 1.32, "RPBE": 1.03}, {"member": "Σ13 (431)[-111] symmetric tilt boundary", "r²SCAN": 1.41, "PBEsol": 1.53, "RPBE": 1.19}, {"member": "Σ13 (510)[001] symmetric tilt boundary", "PBEsol": 0.79}, {"member": "Σ7 (321)[-111] symmetric tilt boundary", "r²SCAN": 1.11, "PBEsol": 1.18, "RPBE": 0.94}, {"member": "Σ5 (310)[001] symmetric tilt boundary", "r²SCAN": 0.92, "PBEsol": 0.94, "RPBE": 0.7}, {"member": "Σ17 (410)[001] symmetric tilt boundary"}, {"member": "Σ5 (210)[001] symmetric tilt boundary", "r²SCAN": 0.9, "PBEsol": 0.88, "RPBE": 0.68}]}, {"quantity": "segregation energy of the lowest state, in eV (negative where it's bound)", "methods_and_checks": ["r²SCAN forms and saddles in the DFT code, from a learned potential's search, with the other methods as single points on those structures, scaled to their own lattices. They're at 0 K, with one defect in a small periodic cell. Each activation energy counts from the lowest state in its own cell, so a boundary that binds the mover can have a higher one than the crystal and still carry more. H, B, C, N and O were made to travel only as interstitials. This sort missed its lab check, of activation energies in metals. Differences between guests in one metal were off by 0.41 eV, or 148% of their measured size. Differences between metals' self-diffusion were off by 0.50 eV, or 54% of their measured size. Most guests' measurements are of the triple product, which includes segregation, and were compared with the route's top over the guest in the perfect crystal. The median of three of our higher-energy boundaries stood for a polycrystal. Each was taken in its easiest direction, though a real polycrystal needs the harder ones too."], "members": [{"member": "Σ3 (111)[1-10] symmetric tilt boundary", "r²SCAN": 0.0, "PBEsol": 0.0, "RPBE": 0.0}, {"member": "Σ11 (113)[1-10] symmetric tilt boundary", "r²SCAN": -0.09, "PBEsol": -0.11, "RPBE": -0.06}, {"member": "Σ7 (111) twist boundary", "note": "For Al in place of Cu, with one Cu vacancy, at the boundary: at its highest point along [3-2-1] the two sides have sheared by 0.6 Å, which one defect couldn't do to a wide boundary, so that barrier may depend on the cell's width.", "r²SCAN": -0.07, "PBEsol": -0.08, "RPBE": -0.05}, {"member": "Σ3 (112)[1-10] symmetric tilt boundary", "r²SCAN": -0.09, "PBEsol": -0.11, "RPBE": -0.05}, {"member": "Σ9 (114)[1-10] symmetric tilt boundary", "r²SCAN": -0.09, "PBEsol": -0.11, "RPBE": -0.03}, {"member": "Σ9 (111)/(-1-15)[1-10] asymmetric tilt boundary", "note": "For Al in place of Cu, with one Cu vacancy, at the boundary: in this narrow cell it can travel through its periodic image, by a closed row of displaced atoms or by leaving a part of itself behind, which is no lone defect's route. Such forms, and the hops whose proposed paths do so, were set aside. For Al in place of Cu, with one Cu vacancy, at the boundary: the host can rebuild around it into a structure that is 1.73 eV lower in r²SCAN, at the relaxations' settings. That was set aside, so its forms here are only metastable, and a route through rebuilt ones might have a lower top. For Al as an interstitial, or on a site beside an interstitial Cu atom, at the boundary: in this narrow cell it can travel through its periodic image, by a closed row of displaced atoms or by leaving a part of itself behind, which is no lone defect's route. Such forms, and the hops whose proposed paths do so, were set aside. For Al as an interstitial, or on a site beside an interstitial Cu atom, at the boundary: the host can rebuild around it into a structure that is 1.34 eV lower in r²SCAN, at the relaxations' settings. That was set aside, so its forms here are only metastable, and a route through rebuilt ones might have a lower top. ", "r²SCAN": -0.15, "PBEsol": -0.17, "RPBE": -0.09}, {"member": "Σ27 (115)[1-10] symmetric tilt boundary", "r²SCAN": -0.12, "PBEsol": -0.13, "RPBE": -0.05}, {"member": "Σ11 (332)[1-10] symmetric tilt boundary", "r²SCAN": -0.12, "PBEsol": -0.16, "RPBE": -0.07}, {"member": "Σ5 (001) twist boundary", "note": "For Al in place of Cu, with one Cu vacancy, at the boundary: its highest hop along [-130] moves 4 atoms at once, by 6.4 Å in all, in a cell only 8.0 Å wide, so its barrier may depend on that width.", "r²SCAN": -0.09, "PBEsol": -0.13, "RPBE": -0.05}, {"member": "Σ13 (320)[001] symmetric tilt boundary", "r²SCAN": -0.2, "PBEsol": -0.24, "RPBE": -0.12}, {"member": "Σ9 (221)[1-10] symmetric tilt boundary", "r²SCAN": -0.02, "PBEsol": -0.05, "RPBE": -0.01}, {"member": "Σ19 (331)[1-10] symmetric tilt boundary", "r²SCAN": -0.12, "PBEsol": -0.14, "RPBE": -0.06}, {"member": "Σ13 (431)[-111] symmetric tilt boundary", "r²SCAN": -0.18, "PBEsol": -0.24, "RPBE": -0.11}, {"member": "Σ13 (510)[001] symmetric tilt boundary", "r²SCAN": -0.18, "PBEsol": -0.25, "RPBE": -0.09}, {"member": "Σ7 (321)[-111] symmetric tilt boundary", "r²SCAN": -0.13, "PBEsol": -0.18, "RPBE": -0.07}, {"member": "Σ5 (310)[001] symmetric tilt boundary", "r²SCAN": -0.19, "PBEsol": -0.25, "RPBE": -0.1}, {"member": "Σ17 (410)[001] symmetric tilt boundary", "r²SCAN": -0.16, "PBEsol": -0.23, "RPBE": -0.06}, {"member": "Σ5 (210)[001] symmetric tilt boundary", "r²SCAN": -0.16, "PBEsol": -0.2, "RPBE": -0.09}], "agreement": {"margin": 0.05, "all methods": {"on_each_member's_sign": {"agree": 11, "disagree": 0, "too_close_to_tell": 7}, "on_each_pair's_order": {"agree": 35, "disagree": 0, "too_close_to_tell": 118}}, "PBEsol against r²SCAN": {"on_each_member's_sign": {"agree": 16, "disagree": 0, "too_close_to_tell": 2}, "on_each_pair's_order": {"agree": 80, "disagree": 0, "too_close_to_tell": 73}, "mean_difference": -0.0344, "mean_absolute_difference_as_percent_of_the_mean_size": 28.7, "mean_absolute_difference_in_changes_between_members_as_percent_of_their_mean_size": 38.3}, "RPBE against r²SCAN": {"on_each_member's_sign": {"agree": 11, "disagree": 0, "too_close_to_tell": 7}, "on_each_pair's_order": {"agree": 35, "disagree": 0, "too_close_to_tell": 118}, "mean_difference": 0.0556, "mean_absolute_difference_as_percent_of_the_mean_size": 46.3, "mean_absolute_difference_in_changes_between_members_as_percent_of_their_mean_size": 50.3}}}, {"quantity": "activation energy in the easiest direction less the perfect crystal's, in eV", "methods_and_checks": ["r²SCAN forms and saddles in the DFT code, from a learned potential's search, with the other methods as single points on those structures, scaled to their own lattices. They're at 0 K, with one defect in a small periodic cell. Each activation energy counts from the lowest state in its own cell, so a boundary that binds the mover can have a higher one than the crystal and still carry more. H, B, C, N and O were made to travel only as interstitials. This sort missed its lab check, of activation energies in metals. Differences between guests in one metal were off by 0.41 eV, or 148% of their measured size. Differences between metals' self-diffusion were off by 0.50 eV, or 54% of their measured size. Most guests' measurements are of the triple product, which includes segregation, and were compared with the route's top over the guest in the perfect crystal. The median of three of our higher-energy boundaries stood for a polycrystal. Each was taken in its easiest direction, though a real polycrystal needs the harder ones too."], "members": [{"member": "Σ3 (111)[1-10] symmetric tilt boundary", "r²SCAN": 0.01, "PBEsol": 0.01, "RPBE": 0.01}, {"member": "Σ11 (113)[1-10] symmetric tilt boundary", "r²SCAN": -0.55, "PBEsol": -0.57, "RPBE": -0.51}, {"member": "Σ7 (111) twist boundary", "note": "For Al in place of Cu, with one Cu vacancy, at the boundary: at its highest point along [3-2-1] the two sides have sheared by 0.6 Å, which one defect couldn't do to a wide boundary, so that barrier may depend on the cell's width.", "r²SCAN": -0.43, "PBEsol": -0.46, "RPBE": -0.39}, {"member": "Σ3 (112)[1-10] symmetric tilt boundary", "r²SCAN": -0.58, "PBEsol": -0.62, "RPBE": -0.55}, {"member": "Σ9 (114)[1-10] symmetric tilt boundary", "r²SCAN": -0.35, "PBEsol": -0.37, "RPBE": -0.37}, {"member": "Σ9 (111)/(-1-15)[1-10] asymmetric tilt boundary", "note": "For Al in place of Cu, with one Cu vacancy, at the boundary: in this narrow cell it can travel through its periodic image, by a closed row of displaced atoms or by leaving a part of itself behind, which is no lone defect's route. Such forms, and the hops whose proposed paths do so, were set aside. For Al in place of Cu, with one Cu vacancy, at the boundary: the host can rebuild around it into a structure that is 1.73 eV lower in r²SCAN, at the relaxations' settings. That was set aside, so its forms here are only metastable, and a route through rebuilt ones might have a lower top. For Al as an interstitial, or on a site beside an interstitial Cu atom, at the boundary: in this narrow cell it can travel through its periodic image, by a closed row of displaced atoms or by leaving a part of itself behind, which is no lone defect's route. Such forms, and the hops whose proposed paths do so, were set aside. For Al as an interstitial, or on a site beside an interstitial Cu atom, at the boundary: the host can rebuild around it into a structure that is 1.34 eV lower in r²SCAN, at the relaxations' settings. That was set aside, so its forms here are only metastable, and a route through rebuilt ones might have a lower top. ", "PBEsol": -0.59, "RPBE": -0.5}, {"member": "Σ27 (115)[1-10] symmetric tilt boundary", "r²SCAN": -0.41, "PBEsol": -0.43, "RPBE": -0.39}, {"member": "Σ11 (332)[1-10] symmetric tilt boundary", "r²SCAN": -0.66, "PBEsol": -0.71, "RPBE": -0.6}, {"member": "Σ5 (001) twist boundary", "note": "For Al in place of Cu, with one Cu vacancy, at the boundary: its highest hop along [-130] moves 4 atoms at once, by 6.4 Å in all, in a cell only 8.0 Å wide, so its barrier may depend on that width.", "r²SCAN": -0.99, "PBEsol": -1.06, "RPBE": -0.87}, {"member": "Σ13 (320)[001] symmetric tilt boundary", "r²SCAN": -0.92, "PBEsol": -1.0, "RPBE": -0.9}, {"member": "Σ9 (221)[1-10] symmetric tilt boundary", "r²SCAN": -0.85, "PBEsol": -0.94, "RPBE": -0.79}, {"member": "Σ19 (331)[1-10] symmetric tilt boundary", "r²SCAN": -0.63, "PBEsol": -0.66, "RPBE": -0.61}, {"member": "Σ13 (431)[-111] symmetric tilt boundary", "r²SCAN": -0.47, "PBEsol": -0.45, "RPBE": -0.44}, {"member": "Σ13 (510)[001] symmetric tilt boundary", "PBEsol": -1.19}, {"member": "Σ7 (321)[-111] symmetric tilt boundary", "PBEsol": -0.8, "RPBE": -0.7}, {"member": "Σ5 (310)[001] symmetric tilt boundary", "r²SCAN": -0.97, "PBEsol": -1.04, "RPBE": -0.93}, {"member": "Σ17 (410)[001] symmetric tilt boundary"}, {"member": "Σ5 (210)[001] symmetric tilt boundary", "r²SCAN": -0.99, "PBEsol": -1.1, "RPBE": -0.96}]}, {"quantity": "activation energy of that mover's dilute flux in the easiest direction less the perfect crystal's, in eV (with the segregation energy counted)", "methods_and_checks": ["r²SCAN forms and saddles in the DFT code, from a learned potential's search, with the other methods as single points on those structures, scaled to their own lattices. They're at 0 K, with one defect in a small periodic cell. Each activation energy counts from the lowest state in its own cell, so a boundary that binds the mover can have a higher one than the crystal and still carry more. H, B, C, N and O were made to travel only as interstitials. This sort missed its lab check, of activation energies in metals. Differences between guests in one metal were off by 0.41 eV, or 148% of their measured size. Differences between metals' self-diffusion were off by 0.50 eV, or 54% of their measured size. Most guests' measurements are of the triple product, which includes segregation, and were compared with the route's top over the guest in the perfect crystal. The median of three of our higher-energy boundaries stood for a polycrystal. Each was taken in its easiest direction, though a real polycrystal needs the harder ones too."], "members": [{"member": "Σ3 (111)[1-10] symmetric tilt boundary", "r²SCAN": 0.01, "PBEsol": 0.01, "RPBE": 0.01}, {"member": "Σ11 (113)[1-10] symmetric tilt boundary", "r²SCAN": -0.64, "PBEsol": -0.69, "RPBE": -0.57}, {"member": "Σ7 (111) twist boundary", "note": "For Al in place of Cu, with one Cu vacancy, at the boundary: at its highest point along [3-2-1] the two sides have sheared by 0.6 Å, which one defect couldn't do to a wide boundary, so that barrier may depend on the cell's width.", "r²SCAN": -0.51, "RPBE": -0.44}, {"member": "Σ3 (112)[1-10] symmetric tilt boundary", "r²SCAN": -0.67, "RPBE": -0.6}, {"member": "Σ9 (114)[1-10] symmetric tilt boundary", "r²SCAN": -0.44, "PBEsol": -0.48, "RPBE": -0.4}, {"member": "Σ9 (111)/(-1-15)[1-10] asymmetric tilt boundary", "note": "For Al in place of Cu, with one Cu vacancy, at the boundary: in this narrow cell it can travel through its periodic image, by a closed row of displaced atoms or by leaving a part of itself behind, which is no lone defect's route. Such forms, and the hops whose proposed paths do so, were set aside. For Al in place of Cu, with one Cu vacancy, at the boundary: the host can rebuild around it into a structure that is 1.73 eV lower in r²SCAN, at the relaxations' settings. That was set aside, so its forms here are only metastable, and a route through rebuilt ones might have a lower top. For Al as an interstitial, or on a site beside an interstitial Cu atom, at the boundary: in this narrow cell it can travel through its periodic image, by a closed row of displaced atoms or by leaving a part of itself behind, which is no lone defect's route. Such forms, and the hops whose proposed paths do so, were set aside. For Al as an interstitial, or on a site beside an interstitial Cu atom, at the boundary: the host can rebuild around it into a structure that is 1.34 eV lower in r²SCAN, at the relaxations' settings. That was set aside, so its forms here are only metastable, and a route through rebuilt ones might have a lower top. ", "r²SCAN": -0.7, "PBEsol": -0.76, "RPBE": -0.59}, {"member": "Σ27 (115)[1-10] symmetric tilt boundary", "r²SCAN": -0.53, "PBEsol": -0.57, "RPBE": -0.45}, {"member": "Σ11 (332)[1-10] symmetric tilt boundary", "r²SCAN": -0.78, "PBEsol": -0.88, "RPBE": -0.67}, {"member": "Σ5 (001) twist boundary", "note": "For Al in place of Cu, with one Cu vacancy, at the boundary: its highest hop along [-130] moves 4 atoms at once, by 6.4 Å in all, in a cell only 8.0 Å wide, so its barrier may depend on that width.", "r²SCAN": -1.08, "PBEsol": -1.19, "RPBE": -0.92}, {"member": "Σ13 (320)[001] symmetric tilt boundary", "r²SCAN": -1.12, "PBEsol": -1.24, "RPBE": -1.02}, {"member": "Σ9 (221)[1-10] symmetric tilt boundary", "r²SCAN": -0.87, "PBEsol": -1.0, "RPBE": -0.8}, {"member": "Σ19 (331)[1-10] symmetric tilt boundary", "r²SCAN": -0.75, "PBEsol": -0.8, "RPBE": -0.67}, {"member": "Σ13 (431)[-111] symmetric tilt boundary", "r²SCAN": -0.65, "PBEsol": -0.69, "RPBE": -0.55}, {"member": "Σ13 (510)[001] symmetric tilt boundary", "r²SCAN": -1.33, "PBEsol": -1.45, "RPBE": -1.18}, {"member": "Σ7 (321)[-111] symmetric tilt boundary", "r²SCAN": -0.9, "PBEsol": -0.98}, {"member": "Σ5 (310)[001] symmetric tilt boundary", "r²SCAN": -1.16, "PBEsol": -1.29, "RPBE": -1.03}, {"member": "Σ17 (410)[001] symmetric tilt boundary", "r²SCAN": -1.31, "PBEsol": -1.44, "RPBE": -1.16}, {"member": "Σ5 (210)[001] symmetric tilt boundary", "PBEsol": -1.3, "RPBE": -1.05}]}]}